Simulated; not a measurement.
{"formula": "Fr2ZnBr4", "space_group": "P2_1/m", "property": "Bader charges", "method": {"name": "r²SCAN+rVV10, with Bader's analysis of the density", "program": "our DFT code", "known_error": "In our tests on over 100 crystals, our DFT code's and VASP's mean charges of an element differed by 0.01 e in the median, and by about 0.3 e at most, in perchlorates, where our DFT code's match a calculation with all the electrons."}, "notes": ["A Bader charge is not an oxidation state: in a salt it's usually smaller, and in an alloy it also counts how the atoms share the space.", "Our own script averages the atoms' charges, and gives any maximum of the density on a bond between two like atoms of a non-metal or metalloid to those atoms.", "The values leave out spin–orbit coupling.", "The remaining notes are on the crystal's structure and ground state.", "Nearly all the compounds of Fr from which the hull is built are copies of like elements' compounds, so a missing competing phase is likelier than usual.", "The gap of a halide in r²SCAN+rVV10 is typically 25 to 35% too narrow, by our tests.", "With spin–orbit coupling a gap in r²SCAN+rVV10 is usually too narrow, so it needn't be nearer the real one than the gap without."], "caution": "The crystal's structure or ground state is in some doubt; see the notes after the results.", "values": {"mean_charges_e": {"Fr": 0.86, "Zn": 1.0, "Br": -0.68}, "mean_basin_volumes_Å3": {"Fr": 43.8, "Zn": 13.5, "Br": 41.7}}, "structure": {"cell": {"a": 7.249, "b": 7.601, "c": 10.384, "beta": 110.45}, "sites": [["Fr", "2e", 0.1492, 0.25, 0.3926], ["Fr", "2e", 0.3001, 0.25, 0.9712], ["Zn", "2e", 0.6595, 0.25, 0.7645], ["Br", "2e", 0.8263, 0.25, 0.0154], ["Br", "2e", 0.8942, 0.25, 0.6495], ["Br", "4f", 0.4523, 0.5053, 0.7053]], "relaxed_in": "r²SCAN+rVV10", "starting_structure": "a guess, made by putting other elements into another crystal's structure, with its cell estimated from like compounds, by learned potentials and a fit to DFT's volumes"}, "ground_state": {"method": "r²SCAN+rVV10", "program": "our DFT code", "energy_above_hull_meV_per_atom": 8, "magnetic_order": "none"}, "notes_on_the_results": {"notes": ["The remaining notes are on the crystal's structure and ground state.", "The crystal lies 8 meV per atom above another structure of this formula, one built by analogy with a form of Rb₂ZnBr₄, in space group Pnma."]}, "run_times": {"this_property": ["Our DFT code, r²SCAN+rVV10 single point with Bader charges (14 atoms, 72 k-points): 29 s on 16 vCPUs (Intel Xeon)."]}}